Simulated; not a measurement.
{"formula": "CaSn(PO4)2", "space_group": "C2/c", "property": "dielectric response", "method": {"name": "r²SCAN perturbation theory, at 0 K", "program": "dft", "known_error": "In our tests against measurements, in r²SCAN, electronic permittivities of main-group and closed-shell compounds were typically 4% too high (65 crystals), and static ones under 20 were 4% off (85, mostly measured at room temperature)."}, "notes": ["The indices and the reflectance, at normal incidence, hold well below the gap and above the vibrations, and the polarisability is by Clausius and Mossotti's relation. A single permittivity is a mean over directions, and the single index and the reflectance follow from the mean electronic permittivity. The principal indices are listed lowest first, and the birefringence is their spread.", "Tensors have x along a and y in the plane of a and b, and a Born tensor is that of the atom at its site's listed position, with a row for each direction of the field. An element's sites are numbered in the structure's order.", "The listed frequencies are harmonic, at Γ and transverse, with each degenerate set given once. Stability away from Γ wasn't calculated.", "The values leave out spin–orbit coupling.", "The remaining notes are on the crystal's structure and ground state.", "The gap in r²SCAN is typically 20 to 30% too narrow, by our tests."], "structure": {"cell": {"a": 16.221, "b": 5.248, "c": 7.98, "beta": 117.56}, "sites": [["Ca", "4e", 0, 0.6743, 0.25], ["Sn", "4c", 0.25, 0.25, 0], ["P", "8f", 0.1362, 0.2365, 0.2499], ["O", "8f", 0.0437, 0.275, 0.0801], ["O", "8f", 0.1358, 0.0199, 0.8494], ["O", "8f", 0.1515, 0.4622, 0.3896], ["O", "8f", 0.2223, 0.2283, 0.2181]], "relaxed_in": "r²SCAN", "starting_structure": "a guess, made by putting other elements into another crystal's structure, and relaxing or resizing it with learned potentials"}, "values": {"static_permittivity": 8.82, "electronic_permittivity": 2.84, "ionic_permittivity": 5.98, "refractive_index": 1.68, "principal_refractive_indices": [1.672, 1.688, 1.693], "birefringence": 0.021, "reflectance_below_the_gap": 0.065, "electronic_polarisability_Å3_per_formula_unit": 13.7, "static_permittivity_tensor": [[7.19, 0, -0.65], [0, 11.8, 0], [-0.65, 0, 7.46]], "electronic_permittivity_tensor": [[2.81, 0, 0.02], [0, 2.85, 0], [0.02, 0, 2.86]], "born_charges_e": [{"site": "Ca", "mean": 2.54, "tensor": [[2.72, 0, 0.35], [0, 2.28, 0], [0.03, 0, 2.62]]}, {"site": "Sn", "mean": 4.2, "tensor": [[3.91, -0.02, -0.67], [0, 4.42, 0.15], [0.25, -0.14, 4.27]]}, {"site": "P", "mean": 3.58, "tensor": [[3.41, -0.11, 0.34], [-0.04, 3.94, 0.03], [-0.56, -0.13, 3.4]]}, {"site": "O1", "mean": -1.62, "tensor": [[-1.51, 0.2, -0.45], [0.15, -1.25, 0.09], [-0.25, 0.15, -2.1]]}, {"site": "O2", "mean": -1.82, "tensor": [[-1.38, 0.13, -0.12], [0.14, -2.53, -0.76], [-0.09, -0.78, -1.53]]}, {"site": "O3", "mean": -1.82, "tensor": [[-1.4, 0.06, -0.15], [0.04, -2.37, -0.85], [-0.12, -0.84, -1.71]]}, {"site": "O4", "mean": -1.7, "tensor": [[-2.44, 0.03, 0.53], [0.02, -1.14, 0], [0.88, 0.04, -1.5]]}], "infrared_active_frequencies_cm-1": [82, 98, 117, 131, 141, 156, 172, 182, 187, 208, 241, 265, 270, 272, 285, 298, 356, 386, 435, 459, 481, 498, 537, 541, 565, 569, 652, 682, 940, 946, 957, 981, 1057, 1066, 1145, 1161], "permittivity_that_each_adds": [0.06, 1.24, 0.2, 0.41, 0.03, 0.22, 0.06, 0.03, 0.54, 0.4, 0.31, 0.42, 0.38, 0.29, 0.25, 0.05, 0.0, 0.08, 0.09, 0.0, 0.04, 0.01, 0.1, 0.0, 0.02, 0.0, 0.1, 0.0, 0.29, 0.0, 0.09, 0.0, 0.14, 0.0, 0.12, 0.0], "other_optical_frequencies_cm-1": [65, 109, 143, 158, 176, 193, 196, 210, 218, 233, 262, 269, 307, 317, 371, 421, 422, 456, 484, 540, 554, 564, 567, 641, 667, 920, 926, 953, 978, 1035, 1128, 1182, 1214], "highest_polar_longitudinal_frequency_cm-1": 1226}, "ground_state": {"method": "r²SCAN", "program": "dft", "energy_above_hull_meV_per_atom": 1, "magnetic_order": "none"}, "notes_on_the_results": {"notes": ["Of the 5.98 that the ions add to the mean permittivity, 1.24 comes from the vibration at 98 cm⁻¹ (kinetic energy 45% Ca and 44% O) and 0.54 from that at 187 cm⁻¹ (61% O, 18% Ca and 13% Sn). The polar vibrations' mean frequency, weighted by what each adds and taken over inverse squares, is 160 cm⁻¹.", "The lowest optical vibration's kinetic energy is 57% Ca and 40% O, and the highest one's 57% O and 43% P.", "The structure's symmetry forbids piezoelectricity."]}, "run_times": {"this_property": ["r²SCAN DFPT Γ-point phonons, permittivity and Born charges with their ground state (24 atoms, 36 k-points, further k-points of its own for the field's response): 70 s on 16 vCPUs (Intel Xeon)."]}}